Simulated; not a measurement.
{"formula": "LaFeSiN", "space_group": "P4/nmm", "property": "magnetic ground state among collinear orders", "method": {"name": "r²SCAN", "program": "dft", "known_error": "On metals of V to Ni other than oxides and halides in our tests, it told rightly whether a magnet has a net moment or is an antiferromagnet in 82 of 96, made strong magnets' net moments 14% too large on average, and gave moments to 13 of 22 that have no magnetic order. Its competing phases and elements may have used any of our builds. Put on one zero, their energies agreed within 0.13 meV per atom in nine of ten, but about one magnetic run in fifty ended in another state."}, "notes": ["The moments are spins alone, and a site's is that within a sphere whose radius is about 0.4 of its atom's shortest bond.", "The polarisation is averaged over about 0.1 eV.", "Moments that are too large can reverse the polarisation's sign, as they do in iron.", "In our tests r²SCAN made most magnetic metals' net moments too large, a few by over half. A weak moment can be several times too large, and even a large one may not be real."], "caution": "Some of these results are doubtful; see the notes after them.", "structure": {"origin_choice": 2, "cell": {"a": 3.797, "c": 8.634}, "sites": [["La", "2c", 0.25, 0.25, 0.3436], ["Fe", "2a", 0.75, 0.25, 0], ["Si", "2c", 0.25, 0.25, 0.839], ["N", "2c", 0.25, 0.25, 0.6336]], "relaxed_in": "r²SCAN", "starting_structure": "a guess, made by putting other elements into another crystal's structure, and relaxing or resizing it with learned potentials"}, "values": {"magnetic_order": "ferromagnetic", "kind_of_order_is_decided_in_this_method": true, "net_moment_μB_per_formula_unit": 1.93, "magnetisation_T": 0.36, "site_moments_μB": {"Fe": 2.17, "Si": -0.04}, "spin_polarisation_at_fermi_level_percent": 65, "list_of_orders": [{"order": "parallel spins", "energy_meV_per_magnetic_atom": 0}, {"order": "spins opposed in none of the Fe–Fe pairs at 2.68 Å and all at 8.63 Å", "energy_meV_per_magnetic_atom": 13.5}, {"order": "spins opposed in 1/4 of the Fe–Fe pairs at 2.68 Å and none at 8.63 Å", "energy_meV_per_magnetic_atom": 88}, {"order": "spins opposed in 1/4 of the Fe–Fe pairs at 2.68 Å and all at 8.63 Å", "energy_meV_per_magnetic_atom": 91}, {"order": "spins opposed in all of the Fe–Fe pairs at 2.68 Å and all at 8.63 Å", "energy_meV_per_magnetic_atom": 195}]}, "ground_state": {"method": "r²SCAN", "program": "dft", "energy_above_hull_meV_per_atom": 0}, "notes_on_the_results": {"notes": ["By their coarse meshes of k-points, the list's energies can be several meV off.", "This is the lowest state found from 17 collinear starts. The list's distances and energies, per Fe, are from rougher runs with fewer k-points, on the structure relaxed from parallel spins. With the full k-points, and relaxed only where that promised a gain, the best other state lies 14.1 meV per Fe higher. The list leaves out further states, from +106 up."]}}